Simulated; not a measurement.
{"material": "P6₃/mmc YCuO₂(10-10) on C2/m Gd₃BiO₃(001)", "family": "junctions of semiconductors and insulators", "design": {"substrate": "Gd3BiO3", "film": "YCuO2", "fit": 1}, "method": "One abrupt interface between two stoichiometric slabs in vacuum, at 0 K, with the film strained to the substrate. Indices are on the axes of each space group's standard setting. Each crystal was relaxed beforehand in r²SCAN+rVV10 in VASP. The learned potential PET-MAD ranked its faces and endings, and with D3 chose the arrangement, and but for magnetic metals and some other magnets set the film's thinning and inner displacements and each slab's far face, which DFT holds as they are. r²SCAN+rVV10 in our DFT code (PAW, 480 eV, dipole correction) relaxed up to 6 Å on each side of the interface, and the same atoms of each slab alone, for up to three pairs of endings. The values are those of the pair with the highest work of separation less the cost of its two cuts, which is the potential's less what the bare slabs gain in DFT. Band edges are those of the unstrained bulk crystals in HSE06, plus any spin–orbit shift from r²SCAN in VASP, lined up by the atoms' potentials in each slab's middle, and followed to the interface along any field there.", "check_against_measurements": {"summary": "The valence offsets were compared with published measurements on 103 pairs, whatever face was measured, and the conduction offsets on 40, many of them derived from measured gaps. They were 0.91 and 0.93 eV off (root mean square). Half of the valence offsets were within 0.38 eV, but 19 missed by over 1 eV, and the worst by 3.9 eV. Sorted afterwards, those with a face that is said to be made neutral by a partly filled plane, or with a warning of a field, did no better than predicting no change, and those with a gap of over 6 eV were about 1.2 eV off. The work and the dipole are unchecked. About a fifth of the library was added after this comparison: most of its magnets, ordered alloys and semimetals, every crystal of over 24 atoms, and those with Pr, Nd or a noble gas.", "properties": {"valence offset": {"bar": "missed, with a mean error in a change of 0.92 eV, against a bar of 0.35 and 1.76 for predicting no change", "least_change_taken_as_resolved": "0.95 eV"}, "conduction offset": {"bar": "missed, with a mean error in a change of 0.70 eV, against a bar of 0.35 and 1.42 for predicting no change", "least_change_taken_as_resolved": "0.95 eV"}}}, "known_limit": "Where our DFT code holds a lanthanide's 4f shell in the core, it uses pslibrary's PAW files with an added f projector. That projector was set by agreement with VASP, so a repeat in VASP isn't wholly independent.", "warnings": ["Spin–orbit coupling may close or invert Gd₃BiO₃'s gap, which these edges don't allow for, so they may be out by a few tenths of an eV.", "The 4f electrons of Gd are held in the core, as for a trivalent atom, by pslibrary's PAW files with an added f projector that was set by agreement with VASP.", "Nothing tests how far the two crystals would react in time, or whether this interface could be grown. Other faces, endings or oxygen contents can give very different values."], "substrate": {"formula": "Gd3BiO3", "space_group": "C2/m", "lattice_lengths_A": [13.196, 3.935, 11.794], "face": "(001)", "cells_in_the_ending": 1, "outer_planes_before_relaxing": "Gd, O at 0.3 Å, Bi at 1.2 Å, GdO at 2.5 Å", "on_the_relaxed_bare_face": "each element's outermost atom lies at a depth of 0.0 Å for O, 0.1 Å for Gd and 0.9 Å for Bi", "hse06_gap_eV": 0.62, "r2scan_rvv10_gap_without_spin_orbit_coupling_eV": 0.48, "spin_orbit_coupling_included": true, "bare_ionisation_energy_eV": 2.05, "bare_electron_affinity_eV": 1.43}, "film": {"formula": "YCuO2", "space_group": "P6_3/mmc", "lattice_lengths_A": [3.519, 3.519, 11.347], "face": "(10-10)", "cells_in_the_ending": 1, "outer_planes_before_relaxing": "CuO₂, Y₂ at 1.0 Å, CuO₂ at 2.0 Å", "on_the_relaxed_bare_face": "each element's outermost atom lies at a depth of 0.0 Å for O, 0.0 Å for Cu and 1.0 Å for Y", "note": "The lattice lengths are the unstrained crystal's, and the bare levels the strained film's.", "hse06_gap_eV": 3.93, "r2scan_rvv10_gap_without_spin_orbit_coupling_eV": 2.94, "spin_orbit_coupling_included": true, "bare_ionisation_energy_eV": 5.88, "bare_electron_affinity_eV": 1.95}, "fit": "2 cells of YCuO₂(10-10) on 3 of Gd₃BiO₃(001), with [1-210] along [110], in 77.9 Å² and 222 atoms; the film is strained by −0.3% and −2.2% in the plane and +0.9% along its normal", "values": {"valence_offset_eV": -2.89, "conduction_offset_eV": 0.42, "work_of_separation_J_per_m2": 1.04, "shortest_distance_across_A": 2.22, "interface_dipole_eV": 0.93, "alignment": "straddling (type I), with the lower conduction edge in Gd₃BiO₃ and the higher valence edge in Gd₃BiO₃"}, "standard_errors": {}, "definitions": {"valence_offset_eV": "The film's valence edge less the substrate's.", "conduction_offset_eV": "The film's conduction edge less the substrate's.", "work_of_separation_J_per_m2": "The energy to part the interface into two relaxed slabs, with the film still strained.", "shortest_distance_across_A": "The shortest distance between an atom of the substrate and one of the film.", "interface_dipole_eV": "How far joining raises the film's levels against the substrate's, from where a common vacuum level puts them."}, "search": ["the learned potential PET-MAD, with D3's dispersion, relaxed 32 placings, and has a work of separation of 1.18 J/m² for this one", "Gd₃BiO₃ ends, before relaxing and in one cell of its face, in Gd, O at 0.3 Å, Bi at 1.2 Å, GdO at 2.5 Å", "YCuO₂ ends, before relaxing and in one cell of its face, in CuO₂, Y₂ at 1.0 Å, CuO₂ at 2.0 Å", "the potential has no spin, and was given Y in place of Gd"], "other_endings": [], "bonding": "shortest distance across 2.22 Å (O–Gd, the film's atom first); contacts within 1.17 times their covalent radii and 0.7 Å of both atoms' shortest: O–Gd 3.9 per nm² at 2.22–2.39 Å, Y–O 2.6 per nm² at 2.47–2.61 Å, Cu–Bi 1.3 per nm² at 3.23 Å, Y–Bi 2.6 per nm² at 3.64–3.86 Å, Cu–Gd 1.3 per nm² at 3.73 Å", "structure": {"cell_A": [[-1.967, 6.598, 0.0], [-11.804, 0.0, 0.0], [0.0, 0.0, 61.44]], "symbols": "Gd O Bi Gd O Gd O O Gd O Gd Bi O Gd Gd O Bi Gd O Gd O O Gd O Gd Bi O Gd Gd O Bi Gd O Gd O O Gd O Gd Bi O Gd Gd O Bi Gd O Gd O O Gd O Gd Bi O Gd Gd O Bi Gd O Gd O O Gd O Gd Bi O Gd Gd O Bi Gd O Gd O O Gd O Gd Bi O Gd Gd O Bi Gd O Gd O O Gd O Gd Bi O Gd Gd O Bi Gd O Gd O O Gd O Gd Bi O Gd Gd O Bi Gd O Gd O O Gd O Gd Bi O Gd Cu O O Y Y Cu O O Cu O O Y Y Cu O O Cu O O Y Y Cu O O Cu O O Y Y Cu O O Cu O O Y Y Cu O O Cu O O Y Y Cu O O Cu O O Y Y Cu O O Cu O O Y Y Cu O O Cu O O Y Y Cu O O Cu O O Y Y Cu O O Cu O O Y Y Cu O O Cu O O Y Y Cu O O", "substrate_atoms": 126, "positions_from_the_learned_potential_A": [[-3.93, 1.03, 6.61], [-5.9, 1.95, 6.59], [-3.93, 5.16, 7.35], [-5.9, 2.95, 8.56], [-3.93, 1.73, 8.77], [-5.91, 6.31, 9.83], [-5.9, 4.03, 10.6], [-3.94, 6.43, 10.93], [-3.93, 4.16, 11.76], [-3.93, 2.18, 12.77], [-5.9, 1.04, 12.87], [-5.9, 5.29, 14.06], [-5.9, 1.72, 14.99], [-3.93, 2.79, 15.31], [-5.9, 0.07, 16.55], [-3.93, 1.14, 16.87], [-5.9, 4.17, 17.8], [-3.93, 1.82, 18.99], [-5.9, 0.68, 19.09], [-3.93, 5.3, 20.1], [-3.93, 3.0, 20.98], [-5.9, 5.5, 21.23], [-5.9, 3.21, 22.12], [-5.9, 1.22, 23.13], [-3.93, 0.09, 23.23], [-3.93, 4.34, 24.42], [-3.93, 0.76, 25.34], [-5.9, 1.84, 25.67], [-5.9, 5.71, 26.91], [-5.9, 0.19, 27.23], [-3.93, 3.21, 28.15], [-5.9, 0.86, 29.35], [-5.9, 6.33, 29.44], [-5.9, 4.35, 30.46], [-5.94, 2.09, 31.27], [-3.94, 4.47, 31.51], [-3.93, 2.18, 32.38], [-3.97, 0.19, 33.34], [-3.93, 5.62, 33.49], [-5.93, 3.39, 34.82], [-3.86, 6.53, 35.36], [-3.81, 0.87, 35.79], [-11.8, 1.03, 6.61], [-1.97, 1.95, 6.59], [-11.8, 5.16, 7.35], [-1.97, 2.95, 8.56], [-11.8, 1.73, 8.77], [-1.97, 6.31, 9.83], [-1.97, 4.03, 10.6], [-11.8, 6.43, 10.93], [-11.8, 4.16, 11.76], [-11.8, 2.18, 12.77], [-1.97, 1.04, 12.87], [-1.97, 5.29, 14.06], [-1.97, 1.72, 14.99], [-11.8, 2.79, 15.31], [-1.97, 0.07, 16.55], [-11.8, 1.14, 16.87], [-1.97, 4.17, 17.8], [-11.8, 1.82, 18.99], [-1.97, 0.68, 19.09], [-11.8, 5.3, 20.1], [-11.8, 3.0, 20.98], [-1.97, 5.5, 21.23], [-1.97, 3.21, 22.12], [-1.97, 1.22, 23.13], [-11.8, 0.09, 23.23], [-11.8, 4.34, 24.42], [-11.8, 0.76, 25.34], [-1.97, 1.84, 25.67], [-1.97, 5.71, 26.91], [-1.97, 0.19, 27.23], [-11.8, 3.21, 28.15], [-1.97, 0.86, 29.35], [-1.97, 6.33, 29.44], [-1.97, 4.35, 30.46], [-1.96, 2.07, 31.24], [-11.76, 4.48, 31.62], [-11.81, 2.19, 32.37], [-11.7, 0.15, 33.28], [-11.78, 5.57, 33.65], [-1.99, 3.37, 34.7], [-11.74, 6.41, 35.79], [-11.8, 0.82, 35.58], [-7.87, 1.03, 6.61], [-9.84, 1.95, 6.59], [-7.87, 5.16, 7.35], [-9.84, 2.95, 8.56], [-7.87, 1.73, 8.77], [-9.84, 6.31, 9.83], [-9.84, 4.03, 10.6], [-7.87, 6.43, 10.93], [-7.87, 4.16, 11.76], [-7.87, 2.18, 12.77], [-9.84, 1.04, 12.87], [-9.84, 5.29, 14.06], [-9.84, 1.72, 14.99], [-7.87, 2.79, 15.31], [-9.84, 0.07, 16.55], [-7.87, 1.14, 16.87], [-9.84, 4.17, 17.8], [-7.87, 1.82, 18.99], [-9.84, 0.68, 19.09], [-7.87, 5.3, 20.1], [-7.87, 3.0, 20.98], [-9.84, 5.5, 21.23], [-9.84, 3.21, 22.12], [-9.84, 1.22, 23.13], [-7.87, 0.09, 23.23], [-7.87, 4.34, 24.42], [-7.87, 0.76, 25.34], [-9.84, 1.84, 25.67], [-9.84, 5.71, 26.91], [-9.84, 0.19, 27.23], [-7.87, 3.21, 28.15], [-9.84, 0.86, 29.35], [-9.84, 6.33, 29.44], [-9.84, 4.35, 30.46], [-9.81, 2.1, 31.28], [-7.9, 4.5, 31.65], [-7.86, 2.24, 32.43], [-7.86, 0.21, 33.5], [-7.82, 5.65, 33.7], [-9.86, 3.34, 35.01], [-7.86, 6.6, 35.77], [-7.86, 0.89, 35.68], [-8.38, 3.26, 54.82], [-10.11, 2.74, 54.85], [-6.66, 3.78, 54.85], [-10.42, 0.85, 53.87], [-5.36, 2.38, 53.87], [-1.99, 1.61, 52.79], [-12.08, 2.15, 52.88], [-3.71, 1.07, 52.89], [-7.89, 1.61, 51.84], [-9.61, 1.09, 51.83], [-6.17, 2.13, 51.83], [-11.13, 2.43, 50.83], [-5.64, 4.09, 50.83], [-2.48, 3.26, 49.79], [-12.57, 3.8, 49.79], [-4.2, 2.72, 49.79], [-8.38, 3.26, 48.79], [-10.1, 2.72, 48.79], [-6.66, 3.8, 48.79], [-10.6, 0.79, 47.75], [-5.18, 2.43, 47.75], [-1.99, 1.61, 46.71], [-12.08, 2.15, 46.71], [-3.71, 1.07, 46.71], [-7.89, 1.61, 45.71], [-9.61, 1.07, 45.72], [-6.17, 2.15, 45.72], [-11.09, 2.44, 44.67], [-5.68, 4.08, 44.68], [-2.48, 3.26, 43.64], [-12.57, 3.8, 43.64], [-4.2, 2.72, 43.64], [-8.4, 3.27, 42.64], [-10.13, 2.76, 42.6], [-6.66, 3.76, 42.64], [-10.61, 0.81, 41.6], [-5.18, 2.42, 41.63], [-2.04, 1.56, 40.44], [-12.11, 2.17, 40.55], [-3.8, 1.01, 40.51], [-7.96, 1.65, 39.47], [-9.65, 1.08, 39.48], [-6.27, 2.22, 39.59], [-11.13, 2.55, 38.61], [-5.51, 4.04, 38.46], [-2.57, 2.97, 37.75], [-12.74, 3.74, 37.84], [-4.28, 2.31, 37.55], [-9.37, 6.56, 54.82], [-11.09, 6.03, 54.85], [-5.67, 0.48, 54.85], [-11.41, 4.14, 53.87], [-6.34, 5.67, 53.87], [-2.97, 4.91, 52.79], [-13.06, 5.45, 52.88], [-4.69, 4.37, 52.89], [-8.87, 4.91, 51.84], [-10.6, 4.39, 51.83], [-7.15, 5.43, 51.83], [-12.11, 5.73, 50.83], [-4.65, 0.79, 50.83], [-3.46, 6.56, 49.79], [-11.58, 0.5, 49.79], [-5.18, 6.01, 49.79], [-9.37, 6.56, 48.79], [-11.09, 6.02, 48.79], [-5.68, 0.5, 48.79], [-11.58, 4.09, 47.75], [-6.17, 5.73, 47.75], [-2.97, 4.91, 46.71], [-13.06, 5.45, 46.71], [-4.69, 4.36, 46.71], [-8.87, 4.91, 45.71], [-10.6, 4.37, 45.72], [-7.15, 5.45, 45.72], [-12.07, 5.74, 44.67], [-4.69, 0.78, 44.68], [-3.46, 6.56, 43.64], [-11.58, 0.5, 43.64], [-5.18, 6.01, 43.64], [-9.37, 6.54, 42.63], [-11.11, 6.05, 42.62], [-5.67, 0.46, 42.61], [-11.63, 4.12, 41.61], [-6.14, 5.67, 41.64], [-2.99, 4.94, 40.49], [-13.08, 5.5, 40.52], [-4.68, 4.32, 40.49], [-8.9, 4.81, 39.67], [-10.65, 4.5, 39.54], [-7.14, 5.17, 39.62], [-12.25, 5.73, 38.45], [-5.03, 0.59, 38.75], [-1.77, 0.11, 38.03], [-11.81, 0.6, 37.74], [-5.44, 6.11, 37.62]], "relaxed_positions_A": [[-3.93, 1.03, 6.61], [-5.9, 1.95, 6.59], [-3.93, 5.16, 7.35], [-5.9, 2.95, 8.56], [-3.93, 1.73, 8.77], [-5.91, 6.31, 9.83], [-5.9, 4.03, 10.6], [-3.94, 6.43, 10.93], [-3.93, 4.16, 11.76], [-3.93, 2.18, 12.77], [-5.9, 1.04, 12.87], [-5.9, 5.29, 14.06], [-5.9, 1.72, 14.99], [-3.93, 2.79, 15.31], [-5.9, 0.07, 16.55], [-3.93, 1.14, 16.87], [-5.9, 4.17, 17.8], [-3.93, 1.82, 18.99], [-5.9, 0.68, 19.09], [-3.93, 5.3, 20.1], [-3.93, 3.0, 20.98], [-5.9, 5.5, 21.23], [-5.9, 3.21, 22.12], [-5.9, 1.22, 23.13], [-3.93, 0.09, 23.23], [-3.93, 4.34, 24.42], [-3.93, 0.76, 25.34], [-5.9, 1.84, 25.67], [-5.9, 5.71, 26.91], [-5.9, 0.19, 27.23], [-3.93, 3.21, 28.15], [-5.9, 0.86, 29.35], [-5.9, 6.33, 29.44], [-5.9, 4.35, 30.46], [-5.96, 2.07, 31.3], [-3.95, 4.49, 31.52], [-3.94, 2.18, 32.4], [-3.98, 0.19, 33.42], [-3.92, 5.61, 33.56], [-5.89, 3.37, 34.78], [-3.84, 6.55, 35.46], [-3.78, 0.98, 35.77], [-11.8, 1.03, 6.61], [-1.97, 1.95, 6.59], [-11.8, 5.16, 7.35], [-1.97, 2.95, 8.56], [-11.8, 1.73, 8.77], [-1.97, 6.31, 9.83], [-1.97, 4.03, 10.6], [-11.8, 6.43, 10.93], [-11.8, 4.16, 11.76], [-11.8, 2.18, 12.77], [-1.97, 1.04, 12.87], [-1.97, 5.29, 14.06], [-1.97, 1.72, 14.99], [-11.8, 2.79, 15.31], [-1.97, 0.07, 16.55], [-11.8, 1.14, 16.87], [-1.97, 4.17, 17.8], [-11.8, 1.82, 18.99], [-1.97, 0.68, 19.09], [-11.8, 5.3, 20.1], [-11.8, 3.0, 20.98], [-1.97, 5.5, 21.23], [-1.97, 3.21, 22.12], [-1.97, 1.22, 23.13], [-11.8, 0.09, 23.23], [-11.8, 4.34, 24.42], [-11.8, 0.76, 25.34], [-1.97, 1.84, 25.67], [-1.97, 5.71, 26.91], [-1.97, 0.19, 27.23], [-11.8, 3.21, 28.15], [-1.97, 0.86, 29.35], [-1.97, 6.33, 29.44], [-1.97, 4.35, 30.46], [-1.96, 2.03, 31.28], [-11.75, 4.5, 31.66], [-11.8, 2.19, 32.36], [-11.68, 0.16, 33.35], [-11.76, 5.54, 33.75], [-1.97, 3.34, 34.62], [-11.74, 6.45, 35.96], [-11.79, 0.94, 35.58], [-7.87, 1.03, 6.61], [-9.84, 1.95, 6.59], [-7.87, 5.16, 7.35], [-9.84, 2.95, 8.56], [-7.87, 1.73, 8.77], [-9.84, 6.31, 9.83], [-9.84, 4.03, 10.6], [-7.87, 6.43, 10.93], [-7.87, 4.16, 11.76], [-7.87, 2.18, 12.77], [-9.84, 1.04, 12.87], [-9.84, 5.29, 14.06], [-9.84, 1.72, 14.99], [-7.87, 2.79, 15.31], [-9.84, 0.07, 16.55], [-7.87, 1.14, 16.87], [-9.84, 4.17, 17.8], [-7.87, 1.82, 18.99], [-9.84, 0.68, 19.09], [-7.87, 5.3, 20.1], [-7.87, 3.0, 20.98], [-9.84, 5.5, 21.23], [-9.84, 3.21, 22.12], [-9.84, 1.22, 23.13], [-7.87, 0.09, 23.23], [-7.87, 4.34, 24.42], [-7.87, 0.76, 25.34], [-9.84, 1.84, 25.67], [-9.84, 5.71, 26.91], [-9.84, 0.19, 27.23], [-7.87, 3.21, 28.15], [-9.84, 0.86, 29.35], [-9.84, 6.33, 29.44], [-9.84, 4.35, 30.46], [-9.79, 2.09, 31.31], [-7.91, 4.53, 31.73], [-7.86, 2.25, 32.48], [-7.85, 0.24, 33.64], [-7.84, 5.62, 33.82], [-9.83, 3.36, 35.05], [-7.86, 6.68, 36.06], [-7.87, 1.0, 35.78], [-8.44, 3.25, 54.72], [-10.16, 2.72, 54.75], [-6.71, 3.77, 54.75], [-10.48, 0.83, 53.78], [-5.41, 2.36, 53.78], [-2.04, 1.59, 52.69], [-12.13, 2.13, 52.78], [-3.76, 1.05, 52.79], [-7.94, 1.6, 51.74], [-9.67, 1.07, 51.74], [-6.22, 2.12, 51.74], [-11.18, 2.42, 50.73], [-5.69, 4.07, 50.73], [-2.53, 3.24, 49.69], [-12.62, 3.79, 49.69], [-4.25, 2.7, 49.69], [-8.44, 3.24, 48.69], [-10.16, 2.71, 48.69], [-6.72, 3.79, 48.69], [-10.65, 0.77, 47.65], [-5.24, 2.42, 47.65], [-2.04, 1.59, 46.62], [-12.13, 2.14, 46.61], [-3.76, 1.05, 46.61], [-7.94, 1.6, 45.61], [-9.66, 1.06, 45.62], [-6.22, 2.14, 45.62], [-11.14, 2.42, 44.58], [-5.73, 4.07, 44.58], [-2.53, 3.24, 43.54], [-12.62, 3.79, 43.54], [-4.25, 2.7, 43.54], [-8.44, 3.26, 42.52], [-10.17, 2.76, 42.53], [-6.7, 3.74, 42.55], [-10.67, 0.8, 41.5], [-5.22, 2.39, 41.49], [-2.12, 1.55, 40.32], [-12.19, 2.16, 40.51], [-3.87, 0.98, 40.39], [-8.01, 1.69, 39.44], [-9.67, 1.1, 39.45], [-6.31, 2.19, 39.48], [-11.18, 2.56, 38.58], [-5.51, 4.02, 38.34], [-2.58, 3.0, 37.78], [-12.77, 3.77, 37.85], [-4.26, 2.31, 37.6], [-9.42, 6.55, 54.72], [-11.15, 6.02, 54.75], [-5.73, 0.47, 54.75], [-11.46, 4.13, 53.78], [-6.39, 5.66, 53.78], [-3.03, 4.89, 52.69], [-13.11, 5.43, 52.78], [-4.75, 4.35, 52.79], [-8.93, 4.89, 51.74], [-10.65, 4.37, 51.74], [-7.2, 5.42, 51.74], [-12.16, 5.72, 50.73], [-4.71, 0.77, 50.73], [-3.52, 6.54, 49.69], [-11.64, 0.49, 49.69], [-5.24, 6.0, 49.69], [-9.42, 6.54, 48.69], [-11.14, 6.0, 48.69], [-5.73, 0.49, 48.69], [-11.63, 4.07, 47.65], [-6.22, 5.72, 47.65], [-3.03, 4.89, 46.62], [-13.11, 5.44, 46.61], [-4.75, 4.35, 46.61], [-8.93, 4.89, 45.61], [-10.65, 4.36, 45.62], [-7.21, 5.43, 45.62], [-12.12, 5.72, 44.58], [-4.75, 0.77, 44.58], [-3.52, 6.54, 43.54], [-11.64, 0.49, 43.54], [-5.24, 6.0, 43.54], [-9.41, 6.53, 42.54], [-11.15, 6.05, 42.55], [-5.71, 0.43, 42.53], [-11.7, 4.13, 41.51], [-6.16, 5.67, 41.5], [-3.01, 4.94, 40.36], [-13.12, 5.5, 40.43], [-4.69, 4.3, 40.42], [-8.92, 4.76, 39.62], [-10.67, 4.51, 39.5], [-7.18, 5.13, 39.54], [-12.21, 5.76, 38.29], [-5.18, 0.5, 38.54], [-1.77, 0.08, 38.02], [-11.84, 0.61, 37.78], [-5.44, 6.11, 37.64]], "largest_force_eV_per_A": 0.041}, "run_times": ["structure search with the learned potential PET-MAD and D3 (222 atoms): 472 s on 16 vCPUs (AMD EPYC).", "r²SCAN+rVV10 potentials and edges of a bulk crystal in our DFT code (14 atoms): 13 s on 16 vCPUs (Intel Xeon).", "HSE06 band edges of a bulk crystal in our DFT code (14 atoms): 165 s on 16 vCPUs (Intel Xeon).", "r²SCAN+rVV10 potentials and edges of a bulk crystal in our DFT code (8 atoms): 6 s on 16 vCPUs (AMD EPYC).", "HSE06 band edges of a bulk crystal in our DFT code (8 atoms): 12 s on 16 vCPUs (AMD EPYC).", "r²SCAN+rVV10 relaxation of a slab in our DFT code, 2 runs (222 atoms): 7,204 to 8,001 s each on 60 vCPUs (Intel Xeon).", "r²SCAN+rVV10 single point of a slab in our DFT code (222 atoms): 1,155 s on 60 vCPUs (AMD EPYC).", "r²SCAN+rVV10 relaxation of a slab in our DFT code (126 atoms): 2,567 s on 16 vCPUs (AMD EPYC).", "r²SCAN+rVV10 single point of a slab in our DFT code (126 atoms): 246 s on 16 vCPUs (AMD EPYC).", "r²SCAN+rVV10 relaxation of a slab in our DFT code (96 atoms): 119 s on 16 vCPUs (AMD EPYC).", "r²SCAN+rVV10 single point of a slab in our DFT code (96 atoms): 73 s on 16 vCPUs (Intel Xeon)."]}